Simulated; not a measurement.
{"material": "P6₃/mmc Pt₂B(0001) on F-43m GaP(111)B", "family": "metals on semiconductors and insulators", "design": {"substrate": "GaP", "film": "Pt2B", "fit": 1}, "method": "One abrupt interface between two stoichiometric slabs in vacuum, at 0 K, with the film strained to the substrate. Indices are on the axes of each space group's standard setting. Each crystal was relaxed beforehand in r²SCAN+rVV10 in VASP. The learned potential PET-MAD ranked its faces and endings, and with D3 chose the arrangement, and but for magnetic metals and some other magnets set the film's thinning and inner displacements and each slab's far face, which DFT holds as they are. r²SCAN+rVV10 in our DFT code (PAW, 480 eV, dipole correction) relaxed up to 6 Å on each side of the interface, and the same atoms of each slab alone, for up to three pairs of endings. The values are those of the pair with the highest work of separation less the cost of its two cuts, which is the potential's less what the bare slabs gain in DFT. Band edges are those of the unstrained bulk crystals in HSE06, plus any spin–orbit shift from r²SCAN in VASP, lined up by the atoms' potentials in each slab's middle, and followed to the interface along any field there.", "check_against_measurements": {"summary": "The barriers were compared with published measurements on 249 pairs, whatever face was measured and with a pair's two barriers related by its measured gap, and were 0.45 eV off for electrons and 0.53 for holes (root mean square), with the largest misses on wide gaps. Their differences between two substrates under one metal beat predicting none, though for electrons only narrowly without the gaps of over 5 eV, but those between two metals on one substrate didn't: they were 0.44 eV off against 0.38, though 70% of those measured at 0.2 eV or more had the right sign. The works were compared with those of 62 pairs, mostly from liquid drops on ceramics or glass and then raised by 28% (the median by which the solid metals' calculated surface energies exceed their liquids' measured surface tensions), and were 0.76 J/m² too high on average, most of all on nitrides, SiC and diamond, and their differences were worse than predicting none (1.04 against 0.54 J/m²). The dipole is unchecked. Where two metals' barriers were calculated to differ by 0.65 eV or more, the measured difference was typically a third of that, so a ranking of metals is the calculation's, and may not hold in real contacts. The 25 electron barriers that were calculated at 0.6 eV or less, with 1.5 eV or more for holes, were 0.5 eV too low on average. About a fifth of the library was added after this comparison: most of its magnets, ordered alloys and semimetals, every crystal of over 24 atoms, and those with Pr, Nd or a noble gas. Eleven electron barriers with those metals, seven of them Cr's, were then 0.77 eV off, or 0.43 without Cr on BN, which was 2.2 eV too low. Three more were stopped unfinished.", "properties": {"electron barrier": {"bar": "missed, with an error in a change of substrate of 0.63 eV, against a bar of 0.40 and 1.31 for predicting no change", "least_change_taken_as_resolved": "0.65 eV"}, "hole barrier": {"bar": "missed, with an error in a change of substrate of 0.80 eV, against a bar of 0.40 and 1.71 for predicting no change", "least_change_taken_as_resolved": "0.8 eV"}}, "failed": {"a barrier's change between two metals on one substrate": "an error of 0.44 eV, against a bar of 0.40 and 0.38 for predicting no change", "work of separation": "an error in a change of 1.04 J/m², against a bar of 0.45 and 0.54 for predicting no change"}}, "known_limit": "Against measurements of liquid metals on crystals with a gap, this method's works of separation did worse than predicting no change. They are those of ideal, clean faces, and can be many times the measured ones, above all on diamond, SiC and nitrides. Our DFT code often warns that a k-mesh, which is shifted off Γ, lacks the crystal's symmetry. For 107 bulk crystals with that warning, the HSE06 gaps were within 0.1 eV of VASP's. Its effect on the slabs is untested.", "warnings": ["Nothing tests how far the two crystals would react in time, or whether this interface could be grown. Other faces, endings or oxygen contents can give very different values."], "caution": "Some of these results are doubtful; see the notes after them.", "substrate": {"formula": "GaP", "space_group": "F-43m", "lattice_lengths_A": [5.434, 5.434, 5.434], "face": "(111)B", "cells_in_the_ending": 4, "outer_planes_before_relaxing": "P₃, Ga₄ at 0.8 Å", "on_the_relaxed_bare_face": "each element's outermost atom lies at a depth of 0.0 Å for P and 1.0 Å for Ga", "hse06_gap_eV": 2.21, "r2scan_rvv10_gap_without_spin_orbit_coupling_eV": 1.79, "spin_orbit_coupling_included": true, "bare_ionisation_energy_eV": 6.5, "bare_electron_affinity_eV": 4.29}, "film": {"formula": "Pt2B", "space_group": "P6_3/mmc", "lattice_lengths_A": [2.923, 2.923, 10.326], "face": "(0001)", "cells_in_the_ending": 1, "outer_planes_before_relaxing": "Pt, B at 1.4 Å, Pt at 2.8 Å", "on_the_relaxed_bare_face": "each element's outermost atom lies at a depth of 0.0 Å for Pt and 1.4 Å for B", "note": "The lattice lengths are the unstrained crystal's, and the bare levels the strained film's.", "bare_work_function_eV": 5.44}, "fit": "7 cells of Pt₂B(0001) on 4 of GaP(111)B, with [41-50] along [10-1], in 51.2 Å² and 127 atoms; the film is strained by −0.6% and −0.6% in the plane and +0.9% along its normal", "values": {"electron_barrier_eV": 1.48, "hole_barrier_eV": 0.73, "work_of_separation_J_per_m2": 2.53, "shortest_distance_across_A": 2.45, "interface_dipole_eV": -0.33}, "standard_errors": {}, "definitions": {"electron_barrier_eV": "The substrate's conduction edge less the Fermi level.", "hole_barrier_eV": "The Fermi level less the substrate's valence edge.", "work_of_separation_J_per_m2": "The energy to part the interface into two relaxed slabs, with the film still strained.", "shortest_distance_across_A": "The shortest distance between an atom of the substrate and one of the film.", "interface_dipole_eV": "How far joining raises the film's levels against the substrate's, from where a common vacuum level puts them."}, "search": ["the learned potential PET-MAD, with D3's dispersion, relaxed 32 placings of 2 pairs of endings, and has a work of separation of 2.24 J/m² for this one", "GaP(111)B is made neutral by a partly filled outer plane, and ends, before relaxing and in 4 cells of its face, in P₃, Ga₄ at 0.8 Å", "Pt₂B ends, before relaxing and in one cell of its face, in Pt, B at 1.4 Å, Pt at 2.8 Å"], "other_endings": ["in the same DFT with GaP ending in Ga, P₄ at 2.4 Å, which ranks 0.24 J/m² behind: electron barrier 1.66 eV, hole barrier 0.55 eV, dipole +0.81 eV and work of separation 2.16 J/m², with a bare ionisation energy of 5.18 eV for GaP and Pt–P nearest across (its joined cell's furthest atom, of Ga, moved 1.21 Å; less sure, for states deep in a bare slab's gap, a rearranged joined cell and a rearranged bare slab)"], "bonding": "shortest distance across 2.45 Å (Pt–Ga, the film's atom first); contacts within 1.17 times their covalent radii and 0.7 Å of both atoms' shortest: Pt–Ga 11.7 per nm² at 2.45–2.92 Å, Pt–P 11.7 per nm² at 2.48–2.53 Å", "structure": {"cell_A": [[7.685, 0.0, 0.0], [-3.843, 6.656, 0.0], [0.0, 0.0, 53.76]], "symbols": "P Ga Ga Ga Ga P P P P Ga Ga Ga Ga P P P P Ga Ga Ga Ga P P P P Ga Ga Ga Ga P P P P Ga Ga Ga Ga P P P P Ga Ga Ga Ga P P P P Ga Ga Ga Ga P P P P Ga Ga Ga Ga P P P Pt B Pt Pt B Pt Pt B Pt Pt B Pt Pt B Pt Pt B Pt Pt B Pt Pt B Pt Pt B Pt Pt B Pt Pt B Pt Pt B Pt Pt B Pt Pt B Pt Pt B Pt Pt B Pt Pt B Pt Pt B Pt Pt B Pt Pt B Pt Pt B Pt", "substrate_atoms": 64, "positions_from_the_learned_potential_A": [[3.84, 4.44, 7.12], [2.14, 5.43, 8.64], [3.85, 2.47, 8.63], [-2.14, 5.43, 8.64], [0.0, 2.23, 9.43], [5.75, 3.34, 9.73], [3.84, 6.65, 9.73], [1.94, 3.34, 9.73], [3.84, 0.0, 9.1], [-0.0, 0.02, 12.06], [-1.9, 3.32, 12.07], [3.84, 0.0, 11.65], [1.91, 3.32, 12.07], [0.0, 4.5, 12.72], [1.97, 1.08, 12.72], [3.84, 4.44, 12.77], [5.71, 1.08, 12.72], [1.92, 1.11, 15.09], [-0.0, 4.44, 15.09], [5.76, 1.11, 15.09], [3.84, 4.44, 15.09], [1.92, 5.55, 15.87], [3.84, 2.22, 15.87], [-1.92, 5.55, 15.87], [0.0, 2.22, 15.87], [3.84, 2.22, 18.23], [1.92, 5.55, 18.23], [-0.0, 2.22, 18.23], [-1.92, 5.55, 18.23], [-0.0, 0.0, 19.01], [-1.92, 3.33, 19.01], [3.84, 0.0, 19.01], [1.92, 3.33, 19.01], [-1.92, 3.33, 21.36], [-0.0, 0.0, 21.36], [1.92, 3.33, 21.36], [3.84, 0.0, 21.36], [1.92, 1.11, 22.15], [-0.0, 4.44, 22.15], [5.76, 1.11, 22.15], [3.84, 4.44, 22.15], [0.0, 4.44, 24.5], [1.92, 1.11, 24.5], [3.84, 4.44, 24.5], [5.76, 1.11, 24.5], [3.84, 2.22, 25.29], [1.92, 5.55, 25.29], [-0.0, 2.22, 25.29], [-1.92, 5.55, 25.29], [1.92, 5.52, 27.62], [3.84, 2.22, 27.69], [-1.9, 5.55, 27.62], [-0.02, 2.23, 27.62], [-1.91, 3.35, 28.44], [3.84, 6.65, 28.33], [1.89, 3.32, 28.44], [0.02, 6.63, 28.44], [3.84, 6.65, 30.66], [-1.75, 3.45, 30.82], [0.01, 6.44, 30.81], [1.72, 3.42, 30.82], [1.94, 1.06, 31.45], [3.78, 4.44, 31.45], [5.79, 1.16, 31.45], [4.39, 0.65, 46.64], [2.74, 0.97, 45.28], [4.38, 0.66, 43.82], [2.73, 0.97, 41.43], [4.38, 0.65, 40.03], [2.73, 0.97, 38.63], [4.39, 0.64, 36.27], [2.78, 0.95, 34.92], [4.47, 0.61, 33.49], [-2.2, 6.35, 46.64], [-0.01, 0.02, 45.28], [-2.21, 6.36, 43.82], [-0.01, 0.02, 41.43], [-2.21, 6.36, 40.03], [-0.01, 0.02, 38.63], [-2.24, 6.36, 36.28], [7.67, 0.01, 34.81], [-2.08, 6.35, 33.53], [-0.0, 4.45, 46.64], [-1.65, 4.78, 45.28], [-0.01, 4.46, 43.82], [-1.66, 4.77, 41.43], [-0.01, 4.46, 40.03], [-1.66, 4.78, 38.63], [-0.02, 4.45, 36.1], [-1.65, 4.77, 34.91], [-0.01, 4.44, 32.19], [2.74, 5.4, 46.64], [1.09, 5.73, 45.28], [2.73, 5.41, 43.82], [1.09, 5.73, 41.43], [2.73, 5.41, 40.03], [1.09, 5.73, 38.63], [2.75, 5.41, 36.28], [1.08, 5.69, 34.9], [2.66, 5.28, 33.53], [4.94, 3.5, 46.64], [3.29, 3.82, 45.28], [4.93, 3.51, 43.82], [3.28, 3.82, 41.43], [4.93, 3.51, 40.03], [3.28, 3.82, 38.63], [4.92, 3.51, 36.27], [3.24, 3.78, 34.91], [4.89, 3.6, 33.49], [-0.55, 1.6, 46.64], [5.48, 1.92, 45.28], [-0.56, 1.61, 43.82], [5.48, 1.92, 41.43], [-0.56, 1.61, 40.03], [5.48, 1.92, 38.63], [-0.57, 1.57, 36.28], [5.45, 1.96, 34.92], [-0.64, 1.7, 33.53], [2.19, 2.55, 46.64], [0.54, 2.87, 45.28], [2.18, 2.56, 43.82], [0.54, 2.87, 41.43], [2.19, 2.56, 40.03], [0.54, 2.87, 38.63], [2.17, 2.54, 36.27], [0.52, 2.87, 34.9], [2.1, 2.47, 33.49]], "relaxed_positions_A": [[3.84, 4.44, 7.12], [2.14, 5.43, 8.64], [3.85, 2.47, 8.63], [-2.14, 5.43, 8.64], [0.0, 2.23, 9.43], [5.75, 3.34, 9.73], [3.84, 6.65, 9.73], [1.94, 3.34, 9.73], [3.84, 0.0, 9.1], [-0.0, 0.02, 12.06], [-1.9, 3.32, 12.07], [3.84, 0.0, 11.65], [1.91, 3.32, 12.07], [0.0, 4.5, 12.72], [1.97, 1.08, 12.72], [3.84, 4.44, 12.77], [5.71, 1.08, 12.72], [1.92, 1.11, 15.09], [0.0, 4.44, 15.09], [5.76, 1.11, 15.09], [3.84, 4.44, 15.09], [1.92, 5.55, 15.87], [3.84, 2.22, 15.87], [-1.92, 5.55, 15.87], [0.0, 2.22, 15.87], [3.84, 2.22, 18.23], [1.92, 5.55, 18.23], [0.0, 2.22, 18.23], [-1.92, 5.55, 18.23], [0.0, 0.0, 19.01], [-1.92, 3.33, 19.01], [3.84, 0.0, 19.01], [1.92, 3.33, 19.01], [-1.92, 3.33, 21.36], [0.0, 0.0, 21.36], [1.92, 3.33, 21.36], [3.84, 0.0, 21.36], [1.92, 1.11, 22.15], [0.0, 4.44, 22.15], [5.76, 1.11, 22.15], [3.84, 4.44, 22.15], [0.0, 4.44, 24.5], [1.92, 1.11, 24.5], [3.84, 4.44, 24.5], [5.76, 1.11, 24.5], [3.84, 2.22, 25.29], [1.92, 5.55, 25.29], [0.0, 2.22, 25.29], [-1.92, 5.55, 25.29], [1.91, 5.53, 27.63], [3.84, 2.22, 27.69], [-1.9, 5.55, 27.63], [-0.02, 2.23, 27.62], [-1.91, 3.36, 28.45], [3.84, 6.65, 28.33], [1.89, 3.32, 28.45], [0.02, 6.63, 28.45], [3.84, 6.66, 30.66], [-1.76, 3.44, 30.82], [0.01, 6.45, 30.83], [1.74, 3.41, 30.83], [1.93, 1.05, 31.47], [3.78, 4.46, 31.46], [5.81, 1.15, 31.46], [4.4, 0.66, 46.69], [2.75, 0.99, 45.33], [4.39, 0.67, 43.87], [2.75, 0.99, 41.48], [4.39, 0.67, 40.08], [2.74, 0.99, 38.69], [4.41, 0.65, 36.31], [2.78, 0.92, 34.95], [4.5, 0.65, 33.53], [-2.19, 6.37, 46.69], [0.0, 0.04, 45.33], [-2.2, 6.38, 43.87], [0.0, 0.04, 41.48], [-2.2, 6.37, 40.08], [-0.0, 0.04, 38.69], [-2.23, 6.37, 36.32], [7.67, 0.01, 34.86], [-2.1, 6.34, 33.57], [0.01, 4.47, 46.69], [-1.64, 4.79, 45.33], [-0.0, 4.48, 43.87], [-1.65, 4.79, 41.48], [0.0, 4.47, 40.08], [-1.65, 4.79, 38.69], [-0.01, 4.45, 36.09], [-1.65, 4.77, 34.93], [-0.0, 4.43, 32.22], [2.75, 5.42, 46.69], [1.1, 5.74, 45.33], [2.74, 5.43, 43.87], [1.1, 5.74, 41.48], [2.75, 5.42, 40.08], [1.1, 5.74, 38.69], [2.76, 5.41, 36.32], [1.08, 5.7, 34.93], [2.67, 5.31, 33.56], [4.95, 3.52, 46.69], [3.3, 3.84, 45.33], [4.94, 3.53, 43.87], [3.29, 3.84, 41.48], [4.94, 3.52, 40.08], [3.29, 3.84, 38.69], [4.9, 3.52, 36.31], [3.21, 3.79, 34.95], [4.85, 3.6, 33.53], [-0.54, 1.62, 46.69], [5.49, 1.94, 45.33], [-0.55, 1.62, 43.87], [5.49, 1.94, 41.48], [-0.55, 1.62, 40.08], [5.49, 1.94, 38.69], [-0.58, 1.57, 36.32], [5.48, 1.97, 34.95], [-0.61, 1.69, 33.57], [2.2, 2.57, 46.69], [0.55, 2.89, 45.33], [2.2, 2.57, 43.87], [0.55, 2.89, 41.48], [2.2, 2.57, 40.08], [0.55, 2.89, 38.69], [2.17, 2.51, 36.31], [0.52, 2.87, 34.92], [2.13, 2.43, 33.53]], "largest_force_eV_per_A": 0.016}, "notes_on_the_results": {"warnings": ["Alone, the slab of GaP has states deep in its gap, as a face that isn't fully reconstructed does. Its bare levels, the dipole and the work may therefore be far from a real surface's, and so may the line-up where the crystals hardly bond.", "The joined cell has rearranged, moving an atom of Pt in Pt₂B by 1.3 Å, and another search could end elsewhere.", "The crystals have begun to react or mix, and the values include that. These atoms have lost at least half of their shortest bonds to their own crystal, and are bonded to the other: 1 Pt of Pt₂B (from B to Ga)."]}, "run_times": ["structure search with the learned potential PET-MAD and D3 (127 atoms): 230 s on 16 vCPUs (AMD EPYC).", "r²SCAN+rVV10 potentials and edges of a bulk crystal in our DFT code (2 atoms): 3 s on 16 vCPUs (AMD EPYC).", "HSE06 band edges of a bulk crystal in our DFT code (2 atoms): 8 s on 16 vCPUs (Intel Xeon).", "r²SCAN+rVV10 relaxation of a slab in our DFT code, 5 runs (63 to 127 atoms): 105 to 718 s each on 16 vCPUs (AMD EPYC, Intel Xeon).", "r²SCAN+rVV10 single point of a slab in our DFT code, 2 runs (127 atoms): 250 to 352 s each on 60 vCPUs (Intel Xeon).", "r²SCAN+rVV10 single point of a slab in our DFT code, 3 runs (63 to 64 atoms): 67 to 148 s each on 16 vCPUs (AMD EPYC, Intel Xeon)."]}